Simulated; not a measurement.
{"series": "Adsorption of the compounds MCl5 on Ge(100)-(2×1), with one Cl on each dimer atom", "what_changes": "the central atom M", "about": "These values are gathered from the members' own records, and the series may have further members that aren't given here. A pair of members is compared in the methods that have both. The methods disagree on it if two put it in opposite orders, each by more than any stated margin, and it's otherwise too close to tell if one is within that margin. Signs are counted likewise. A percentage is null where the mean size is within the margin. Agreement between methods doesn't show that they're right.", "quantities": [{"quantity": "adsorption energy, in eV", "methods_and_checks": ["Plane-wave PAW DFT, with one adsorbate in a periodic slab's cell. A learned potential proposed the poses, r²SCAN+rVV10 relaxed the best, and the other functionals took its lowest structure, which they relaxed again on metals and left as it was elsewhere, so another form may be lower in them. Each value is for the lowest structure found in which the adsorbate stays whole, counted from the clean slab and the free adsorbate, and is negative for binding. A member that reacted in every start, or in effect in its lowest structure, is missing. Reactions weren't searched for and no barrier was calculated, so a member with no remark on a lower product may be only metastable too. Members can also differ in their cell, as each one's coverage shows, and unlike surfaces in their slab's thickness and in how fully they're ended."], "members": [{"member": "MoCl5", "note": "0.8 per nm²; no bond to the surface; its class is unchecked against measurements", "r²SCAN+rVV10": -0.4, "rev-vdW-DF2": -0.34, "RPBE-D3": -0.38, "HSE06-D3": -0.52, "ωB97M-V": -0.44}, {"member": "TaCl5", "note": "0.8 per nm²; Ta bonded to the surface's Cl at 2.84 Å; its class is unchecked against measurements", "r²SCAN+rVV10": -0.41, "rev-vdW-DF2": -0.35, "RPBE-D3": -0.2, "HSE06-D3": -0.52, "ωB97M-V": -0.48}, {"member": "WCl5", "note": "0.8 per nm²; W bonded to the surface's Cl at 2.63 Å; its class is unchecked against measurements", "r²SCAN+rVV10": -0.4, "rev-vdW-DF2": -0.37, "RPBE-D3": -0.21, "HSE06-D3": -0.53, "ωB97M-V": -0.45}], "agreement": {"margin": 0.05, "all methods": {"on_each_member's_sign": {"agree": 3, "disagree": 0}, "on_each_pair's_order": {"agree": 0, "disagree": 0, "too_close_to_tell": 3}}, "rev-vdW-DF2 against r²SCAN+rVV10": {"on_each_member's_sign": {"agree": 3, "disagree": 0}, "on_each_pair's_order": {"agree": 0, "disagree": 0, "too_close_to_tell": 3}, "mean_difference": 0.05, "mean_absolute_difference_as_percent_of_the_mean_size": 12.4, "mean_absolute_difference_in_changes_between_members_as_percent_of_their_mean_size": null}, "RPBE-D3 against r²SCAN+rVV10": {"on_each_member's_sign": {"agree": 3, "disagree": 0}, "on_each_pair's_order": {"agree": 0, "disagree": 0, "too_close_to_tell": 3}, "mean_difference": 0.14, "mean_absolute_difference_as_percent_of_the_mean_size": 34.7, "mean_absolute_difference_in_changes_between_members_as_percent_of_their_mean_size": null}, "HSE06-D3 against r²SCAN+rVV10": {"on_each_member's_sign": {"agree": 3, "disagree": 0}, "on_each_pair's_order": {"agree": 0, "disagree": 0, "too_close_to_tell": 3}, "mean_difference": -0.12, "mean_absolute_difference_as_percent_of_the_mean_size": 29.8, "mean_absolute_difference_in_changes_between_members_as_percent_of_their_mean_size": null}, "ωB97M-V against r²SCAN+rVV10": {"on_each_member's_sign": {"agree": 3, "disagree": 0}, "on_each_pair's_order": {"agree": 0, "disagree": 0, "too_close_to_tell": 3}, "mean_difference": -0.0533, "mean_absolute_difference_as_percent_of_the_mean_size": 13.2, "mean_absolute_difference_in_changes_between_members_as_percent_of_their_mean_size": null}}}]}